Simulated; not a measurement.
{"formula": "Eu2Cl5", "space_group": "C2/c", "property": "magnetic ground state among collinear orders", "method": {"name": "r²SCAN+rVV10", "program": "dft", "known_error": "On compounds whose moments are Eu's in our tests, it told rightly whether a magnet has a net moment or is an antiferromagnet in 40 of 65, gave a net moment to 25 of the 51 antiferromagnets, and gave moments to all 6 that have no magnetic order. Its competing phases and elements may have used any of our builds. Put on one zero, their energies agreed within 0.13 meV per atom in nine of ten, but about one magnetic run in fifty ended in another state."}, "notes": ["The moments are spins alone, and a site's is that within a sphere whose radius is about 0.4 of its atom's shortest bond.", "A label such as Cl3 counts that element's sites, in the structure's order.", "The polarisation is averaged over about 0.1 eV.", "r²SCAN can make the volume of a compound of divalent Eu 5% too small."], "caution": "Some of these results are doubtful; see the notes after them.", "structure": {"cell": {"a": 15.248, "b": 6.39, "c": 7.245, "beta": 98.02}, "sites": [["Eu", "8f", 0.1135, 0.2242, 0.0855], ["Cl", "4e", 0, 0.9251, 0.25], ["Cl", "8f", 0.0861, 0.3761, 0.4319], ["Cl", "8f", 0.2183, 0.0795, 0.8196]], "relaxed_in": "r²SCAN+rVV10", "starting_structure": "a guess, made by putting other elements into another crystal's structure, and relaxing or resizing it with learned potentials"}, "values": {"magnetic_order": "ferromagnetic", "kind_of_order_is_decided_in_this_method": false, "net_moment_μB_per_formula_unit": 13.0, "magnetisation_T": 0.87, "site_moments_μB": {"Eu": 6.45, "Cl3": -0.03}, "spin_polarisation_at_fermi_level_percent": 100, "whole_band_gap_of_the_insulating_spin_eV": 5.63, "list_of_orders": [{"order": "parallel spins", "energy_meV_per_magnetic_atom": 0}, {"order": "spins opposed in all of the Eu–Eu pairs at 4.47 Å, half at 4.52 Å, none at 5.05 Å, none at 5.52 Å and all at 5.56 Å", "energy_meV_per_magnetic_atom": 1.2}, {"order": "spins opposed in none of the Eu–Eu pairs at 4.47 Å, half at 4.52 Å, all at 5.05 Å, all at 5.52 Å and none at 5.56 Å", "energy_meV_per_magnetic_atom": 2.7}, {"order": "spins opposed in none of the Eu–Eu pairs at 4.47 Å, 3/4 at 4.52 Å, none at 5.05 Å, half at 5.52 Å and none at 5.56 Å", "energy_meV_per_magnetic_atom": 2.9}, {"order": "spins opposed in all of the Eu–Eu pairs at 4.47 Å, none at 4.52 Å, all at 5.05 Å, all at 5.52 Å and all at 5.56 Å", "energy_meV_per_magnetic_atom": 3.1}]}, "ground_state": {"method": "r²SCAN+rVV10", "program": "dft", "energy_above_hull_meV_per_atom": 0}, "notes_on_the_results": {"notes": ["By their coarse meshes of k-points, the list's energies can be several meV off.", "The magnetic order is undecided, since the lowest states are too close to rank with confidence. One of them has opposed spins and no net moment, and the values are for another. The pairs that Cl bridges at over 140° are Eu–Cl–Eu at 5.52 Å (147°) and 5.56 Å (142°).", "This is the lowest state found from ten collinear starts. The list's distances and energies, per Eu, are from rougher runs with fewer k-points, on the structure relaxed from parallel spins. With the full k-points, and relaxed only where that promised a gain, the best other state lies 1.2 meV per Eu higher. The list leaves out further states, from +3.4 up.", "It is a half-metal, with its gap in the minority spin. r²SCAN puts europium's filled 4f states too high, which often closes a gap, and then makes its magnetic order and spin polarisation unreliable. In that functional the crystal's electrons nearly fill whole bands, so the real one may well be a semiconductor.", "r²SCAN+rVV10 can choose the wrong magnetic order in a metal."]}}